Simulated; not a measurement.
{"formula": "HfZnGe", "space_group": "I4/mmm", "property": "Bader charges", "method": {"name": "r²SCAN, with Bader's analysis of the density", "program": "our DFT code", "known_error": "In our tests on over 100 crystals, our DFT code's and VASP's mean charges of an element differed by 0.01 e in the median, and by about 0.3 e at most, in perchlorates, where our DFT code's match a calculation with all the electrons."}, "notes": ["A Bader charge is not an oxidation state: in a salt it's usually smaller, and in an alloy it also counts how the atoms share the space.", "Our own script averages the atoms' charges, and gives any maximum of the density on a bond between two like atoms of a non-metal or metalloid to those atoms.", "Electrons between the atoms, as in an electride, count as an atom's unless the density has a maximum there.", "The values leave out spin–orbit coupling."], "structure": {"cell": {"a": 3.855, "c": 13.664}, "sites": [["Hf", "4e", 0, 0, 0.1634], ["Zn", "4c", 0, 0.5, 0], ["Ge", "4e", 0, 0, 0.3589]], "relaxed_in": "r²SCAN", "starting_structure": "a guess, made by putting other elements into another crystal's structure, and relaxing or resizing it with learned potentials"}, "values": {"mean_charges_e": {"Hf": 1.47, "Zn": -0.09, "Ge": -1.39}, "mean_basin_volumes_Å3": {"Hf": 14.8, "Zn": 14.1, "Ge": 21.8}}, "ground_state": {"method": "r²SCAN", "program": "our DFT code", "energy_above_hull_meV_per_atom": 0, "magnetic_order": "none"}, "run_times": {"this_property": ["Our DFT code, r²SCAN single point with Bader charges (6 atoms, 972 k-points): 25 s on 4 vCPUs (AMD EPYC)."]}}